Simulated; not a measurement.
{"formula": "Ca11AlP9", "space_group": "Iba2", "property": "relaxed structure and formation energy", "method": {"name": "r²SCAN", "program": "dft", "known_error": "On compounds other than oxides and halides in our tests, it missed measured formation enthalpies by 0.06 eV per atom and volumes by 1.6% on average. Its competing phases and elements may have used any of our builds. Put on one zero, their energies agreed within 0.13 meV per atom in nine of ten, but about one magnetic run in fifty ended in another state."}, "notes": ["A learned potential took the relaxation's first steps, and DFT finished it. No distortion of lower symmetry was looked for, except any that an order of spins or orbitals brings, so the crystal may be unstable against one.", "The hull is built from a list of measured and predicted phases of these elements, in the same method. Most of those were relaxed by a learned potential and then loosely by DFT, which in a few left the potential's cell as it was.", "A label such as Ca1 counts that element's sites, in the structure's order.", "The formation energy is relative to fcc Ca, fcc Al and black P (measured enthalpies usually start from red P or else from white P, which lies higher).", "Our list of phases has no other structure of this formula, so none was compared.", "The gap in r²SCAN is typically 20 to 30% too narrow, by our tests."], "structure": {"cell": {"a": 10.83, "b": 11.634, "c": 15.239}, "sites": [["Ca", "4a", 0, 0, 0], ["Ca", "8c", 0.0794, 0.277, 0.0242], ["Ca", "8c", 0.0947, 0.2752, 0.3395], ["Ca", "8c", 0.1559, 0.1815, 0.6798], ["Ca", "8c", 0.182, 0.4479, 0.5543], ["Ca", "8c", 0.1851, 0.4472, 0.8118], ["Al", "4a", 0, 0, 0.2805], ["P", "4b", 0, 0.5, 0.4314], ["P", "8c", 0.0298, 0.4072, 0.1844], ["P", "8c", 0.1283, 0.1133, 0.1818], ["P", "8c", 0.1353, 0.1307, 0.8633], ["P", "8c", 0.1716, 0.1791, 0.5011]], "relaxed_in": "r²SCAN", "before_relaxation": {"source": "a guess, made by putting other elements into another crystal's structure, and relaxing or resizing it with learned potentials", "space_group": "Iba2", "cell": {"a": 10.84, "b": 11.632, "c": 15.231}, "sites": [["Ca", "4a", 0, 0, 0], ["Ca", "8c", 0.0788, 0.277, 0.0241], ["Ca", "8c", 0.0935, 0.2754, 0.3389], ["Ca", "8c", 0.1565, 0.1819, 0.6795], ["Ca", "8c", 0.1829, 0.4478, 0.5537], ["Ca", "8c", 0.1861, 0.447, 0.8121], ["Al", "4a", 0, 0, 0.28], ["P", "4b", 0, 0.5, 0.4311], ["P", "8c", 0.0296, 0.4069, 0.1841], ["P", "8c", 0.1281, 0.1134, 0.1812], ["P", "8c", 0.1349, 0.1306, 0.863], ["P", "8c", 0.1723, 0.1792, 0.5005]]}}, "values": {"formation_energy_eV_per_atom": -1.327, "energy_above_hull_meV_per_atom": 0, "cohesive_energy_eV_per_atom": 4.04, "band_gap_eV": 1.8, "gap_is_direct": false, "least_direct_gap_eV": 1.96, "density_g_per_cm3": 2.58, "volume_Å3_per_atom": 22.86, "magnetic_order": "none", "dimensions_of_bonding": 3, "is_polar": true, "nearest_neighbours_Å": {"P–P": 2.25, "Al–P": 2.44, "Ca–P": 2.73}, "neighbours": {"Ca1": "6 P (2 at 2.79, 2 at 2.97 and 2 at 3.37 Å), 1 Al at 3.34 Å and 2 Ca at 3.36 Å [CaP₆ octahedron, uneven bonds, angles 69 to 100°]", "Ca2": "6 P at 2.77 to 3.11 Å [CaP₆ octahedron, uneven bonds, angles 73 to 104°]", "Ca3": "6 P at 2.83 to 3.14 Å", "Ca4": "7 P at 2.73 to 3.56 Å and 1 Al at 3.11 Å [distorted CaP₇ pentagonal bipyramid]", "Ca5": "7 P (6 at 2.79 to 3.23 and 1 at 3.64 Å) and 6 Ca at 3.42 to 3.76 Å [distorted CaP₇ pentagonal bipyramid]", "Ca6": "6 P (5 at 2.78 to 3.08 and 1 at 3.59 Å), 2 Ca at 3.40 and 3.54 Å and 1 Al at 3.50 Å [1 more P at 3.80 Å]", "Al": "4 P (2 at 2.44 and 2 at 2.46 Å) and 2 Ca at 3.11 Å [AlP₄ tetrahedron, angles 104 to 118°]", "P1": "8 Ca at 2.78 to 3.14 Å", "P2": "1 P at 2.25 Å and 8 Ca at 2.91 to 3.56 Å", "P3": "1 Al at 2.44 Å and 8 Ca at 2.92 to 3.44 Å", "P4": "1 Al at 2.46 Å and 7 Ca (6 at 2.87 to 3.14 and 1 at 3.64 Å)", "P5": "8 Ca at 2.73 to 3.59 Å"}, "lowest_mixture_of_other_formulas": [{"formula": "Ca4P3", "space_group": "Pbam", "share_of_atoms": 0.667, "formation_energy_eV_per_atom": -1.341, "structure_is_by_analogy": true}, {"formula": "Ca3AlP3", "space_group": "Pnma", "share_of_atoms": 0.333, "formation_energy_eV_per_atom": -1.277, "structure_is_by_analogy": true}], "energy_above_that_mixture_meV_per_atom": -7}, "notes_on_the_results": {"notes": ["Through its 6 to 7 P, each Ca shares faces with 5 to 10 Ca and 0 to 1 Al, edges with 1 to 6 Ca and 0 to 2 Al, and corners with 14 to 16 Ca and 0 to 2 Al. Through its 4 P, Al shares faces with 2 Ca, edges with 6 Ca, and corners with 12 Ca.", "The relaxed crystal is itself among the listed phases, one built by analogy with a form of Ca₁₁AlSb₉.", "No moments survive from a start with parallel spins.", "The band gap is indirect, from Γ to a point near k = (0, 0.57, 0). The least direct gap lies at Γ. Here k is in the reciprocal axes of the conventional cell."]}, "run_times": {"relaxation_and_ground_state": ["The learned potential PET-MAD, first guess at the structure, which DFT may not use (42 atoms): 15 s on 4 vCPUs (AMD EPYC).", "r²SCAN single point, 2 runs (42 atoms): 19 s (16 k-points, spin-polarised) and 20 s (48 k-points) on 16 vCPUs (AMD EPYC).", "r²SCAN relaxation (42 atoms, 16 k-points, 6 steps): 20 s on 16 vCPUs (AMD EPYC).", "r²SCAN single point with band energies, 2 runs (42 atoms, 16 k-points): 19 s (bands at 11 k-points) and 54 s (bands at 38 k-points) on 16 vCPUs (AMD EPYC).", "Together these used 36 vCPU-minutes."]}}